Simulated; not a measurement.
{"series": "Reactions of SiH(CH3)3 in the gas: abstraction at Si–H", "what_changes": "the other molecule", "about": "These values are gathered from the members' own records, and the series may have further members that aren't given here. A pair of members is compared in the methods that have both. The methods disagree on it if two put it in opposite orders, each by more than any stated margin, and it's otherwise too close to tell if one is within that margin. Signs are counted likewise. A percentage is null where the mean size is within the margin. Agreement between methods doesn't show that they're right.", "quantities": [{"quantity": "the reaction's enthalpy at 298 K, in kJ/mol", "methods_and_checks": ["Single points in def2-TZVPD in PySCF, on ωB97X-D3(BJ) structures (or in a few cases ωB97X-V's) that the learned potential OrbMol-v2 proposed, with harmonic thermal terms. Each is one reaction of free molecules in the gas, which was listed by rule, and the pair may react faster in another way. Against measurements on small molecules, ωB97M-V missed three of our five marks. Its reaction enthalpies are off by 7 kJ/mol on average (8%) in 27 cases with no transition metal, which passed, and by 20 (24%) in 14 with one, which missed. Its 16 rates of abstraction are off threefold on average, which passed. Its 12 other rates are off twentyfold, and their changes between like cases by 106%, which missed. The worst are its only two of transition metals: Ti(NMe2)4 with NH3 is ten million times too slow, for no known reason, and Fe(CO)4 with H2, which changes spin, 20,000 times too fast. Its 20 activation energies are off by 7 kJ/mol (42%), which missed. In that order CCSD(T), which lacks that Ti case, is off by 6%, 16%, elevenfold, eightfold and 21%. Four more cases have no calculated rate. Nearly all the rates are of silanes and germanes, and none is of Mo, W, Ru, Rh or Ir, nor of an exchange between centres, a silylation, an addition to an oxo or a transfer of O."], "members": [{"member": "SiH(CH3)3 + Br → Si(CH3)3 + HBr", "ωB97M-V": 41.6, "PW6B95-D3(BJ)": 27.3, "PBE0-D3(BJ)": 17.3, "r²SCAN-D4": 12.1}, {"member": "SiH(CH3)3 + CF3 → Si(CH3)3 + CHF3", "ωB97M-V": -45.4, "PW6B95-D3(BJ)": -46.7, "PBE0-D3(BJ)": -50.2, "r²SCAN-D4": -43.4}, {"member": "SiH(CH3)3 + CH3 → Si(CH3)3 + CH4", "ωB97M-V": -39.0, "PW6B95-D3(BJ)": -50.3, "PBE0-D3(BJ)": -51.4, "r²SCAN-D4": -42.8}, {"member": "SiH(CH3)3 + Cl → Si(CH3)3 + HCl", "note": "Its own record has doubts.", "ωB97M-V": -31.5, "PW6B95-D3(BJ)": -39.9, "PBE0-D3(BJ)": -48.0, "r²SCAN-D4": -51.0}, {"member": "SiH(CH3)3 + F → Si(CH3)3 + HF", "ωB97M-V": -160.8, "PW6B95-D3(BJ)": -169.6, "PBE0-D3(BJ)": -174.0, "r²SCAN-D4": -178.2}, {"member": "SiH(CH3)3 + H → Si(CH3)3 + H2", "note": "Its own record has doubts.", "ωB97M-V": -31.4, "PW6B95-D3(BJ)": -42.1, "PBE0-D3(BJ)": -40.3, "r²SCAN-D4": -51.7}, {"member": "SiH(CH3)3 + NH2 → Si(CH3)3 + NH3", "ωB97M-V": -47.3, "PW6B95-D3(BJ)": -55.4, "PBE0-D3(BJ)": -59.9, "r²SCAN-D4": -53.0}, {"member": "SiH(CH3)3 + O → Si(CH3)3 + OH (O as a triplet)", "note": "Its own record has doubts.", "ωB97M-V": -30.0, "PW6B95-D3(BJ)": -37.1, "PBE0-D3(BJ)": -47.9, "r²SCAN-D4": -57.8}, {"member": "SiH(CH3)3 + OH → Si(CH3)3 + H2O", "note": "Its own record has doubts.", "ωB97M-V": -89.9, "PW6B95-D3(BJ)": -97.5, "PBE0-D3(BJ)": -103.2, "r²SCAN-D4": -101.3}], "agreement": {"margin": 4.0, "all methods": {"on_each_member's_sign": {"agree": 9, "disagree": 0}, "on_each_pair's_order": {"agree": 22, "disagree": 8, "too_close_to_tell": 6}}, "PW6B95-D3(BJ) against ωB97M-V": {"on_each_member's_sign": {"agree": 9, "disagree": 0}, "on_each_pair's_order": {"agree": 31, "disagree": 0, "too_close_to_tell": 5}, "mean_difference": -8.62, "mean_absolute_difference_as_percent_of_the_mean_size": 15.0, "mean_absolute_difference_in_changes_between_members_as_percent_of_their_mean_size": 6.9}, "PBE0-D3(BJ) against ωB97M-V": {"on_each_member's_sign": {"agree": 9, "disagree": 0}, "on_each_pair's_order": {"agree": 27, "disagree": 0, "too_close_to_tell": 9}, "mean_difference": -13.8, "mean_absolute_difference_as_percent_of_the_mean_size": 24.0, "mean_absolute_difference_in_changes_between_members_as_percent_of_their_mean_size": 11.0}, "r²SCAN-D4 against ωB97M-V": {"on_each_member's_sign": {"agree": 9, "disagree": 0}, "on_each_pair's_order": {"agree": 22, "disagree": 7, "too_close_to_tell": 7}, "mean_difference": -14.8, "mean_absolute_difference_as_percent_of_the_mean_size": 26.6, "mean_absolute_difference_in_changes_between_members_as_percent_of_their_mean_size": 22.7}}}, {"quantity": "the enthalpy of the fastest path's highest saddle over the free reactants at 298 K, in kJ/mol", "methods_and_checks": ["Single points in def2-TZVPD in PySCF, on ωB97X-D3(BJ) structures (or in a few cases ωB97X-V's) that the learned potential OrbMol-v2 proposed, with harmonic thermal terms. Each is one reaction of free molecules in the gas, which was listed by rule, and the pair may react faster in another way. Against measurements on small molecules, ωB97M-V missed three of our five marks. Its reaction enthalpies are off by 7 kJ/mol on average (8%) in 27 cases with no transition metal, which passed, and by 20 (24%) in 14 with one, which missed. Its 16 rates of abstraction are off threefold on average, which passed. Its 12 other rates are off twentyfold, and their changes between like cases by 106%, which missed. The worst are its only two of transition metals: Ti(NMe2)4 with NH3 is ten million times too slow, for no known reason, and Fe(CO)4 with H2, which changes spin, 20,000 times too fast. Its 20 activation energies are off by 7 kJ/mol (42%), which missed. In that order CCSD(T), which lacks that Ti case, is off by 6%, 16%, elevenfold, eightfold and 21%. Four more cases have no calculated rate. Nearly all the rates are of silanes and germanes, and none is of Mo, W, Ru, Rh or Ir, nor of an exchange between centres, a silylation, an addition to an oxo or a transfer of O."], "members": [{"member": "SiH(CH3)3 + CF3 → Si(CH3)3 + CHF3", "ωB97M-V": 13.9, "PW6B95-D3(BJ)": 8.7, "PBE0-D3(BJ)": 2.9, "r²SCAN-D4": 2.8}, {"member": "SiH(CH3)3 + CH3 → Si(CH3)3 + CH4", "ωB97M-V": 37.6, "PW6B95-D3(BJ)": 25.3, "PBE0-D3(BJ)": 20.1, "r²SCAN-D4": 24.7}, {"member": "SiH(CH3)3 + Cl → Si(CH3)3 + HCl", "note": "Its own record has doubts.", "ωB97M-V": -56.8, "PW6B95-D3(BJ)": -72.0, "PBE0-D3(BJ)": -84.0, "r²SCAN-D4": -90.8}, {"member": "SiH(CH3)3 + H → Si(CH3)3 + H2", "note": "Its own record has doubts.", "ωB97M-V": 11.0, "PW6B95-D3(BJ)": 1.2, "PBE0-D3(BJ)": -4.2, "r²SCAN-D4": -15.8}, {"member": "SiH(CH3)3 + NH2 → Si(CH3)3 + NH3", "ωB97M-V": 18.6, "PW6B95-D3(BJ)": 8.1, "PBE0-D3(BJ)": 1.2, "r²SCAN-D4": 0.2}, {"member": "SiH(CH3)3 + O → Si(CH3)3 + OH (O as a triplet)", "note": "Its own record has doubts.", "ωB97M-V": -7.7, "PW6B95-D3(BJ)": -17.5, "PBE0-D3(BJ)": -23.4, "r²SCAN-D4": -37.7}, {"member": "SiH(CH3)3 + OH → Si(CH3)3 + H2O", "note": "Its own record has doubts.", "ωB97M-V": -9.2, "PW6B95-D3(BJ)": -10.2, "PBE0-D3(BJ)": -9.7, "r²SCAN-D4": -11.7}], "agreement": {"margin": 4.0, "all methods": {"on_each_member's_sign": {"agree": 4, "disagree": 1, "too_close_to_tell": 2}, "on_each_pair's_order": {"agree": 17, "disagree": 1, "too_close_to_tell": 3}}, "PW6B95-D3(BJ) against ωB97M-V": {"on_each_member's_sign": {"agree": 6, "disagree": 0, "too_close_to_tell": 1}, "on_each_pair's_order": {"agree": 18, "disagree": 0, "too_close_to_tell": 3}, "mean_difference": -9.11, "mean_absolute_difference_as_percent_of_the_mean_size": 41.2, "mean_absolute_difference_in_changes_between_members_as_percent_of_their_mean_size": 16.0}, "PBE0-D3(BJ) against ωB97M-V": {"on_each_member's_sign": {"agree": 4, "disagree": 1, "too_close_to_tell": 2}, "on_each_pair's_order": {"agree": 18, "disagree": 0, "too_close_to_tell": 3}, "mean_difference": -14.9, "mean_absolute_difference_as_percent_of_the_mean_size": 67.5, "mean_absolute_difference_in_changes_between_members_as_percent_of_their_mean_size": 26.4}, "r²SCAN-D4 against ωB97M-V": {"on_each_member's_sign": {"agree": 4, "disagree": 1, "too_close_to_tell": 2}, "on_each_pair's_order": {"agree": 17, "disagree": 1, "too_close_to_tell": 3}, "mean_difference": -19.4, "mean_absolute_difference_as_percent_of_the_mean_size": 87.7, "mean_absolute_difference_in_changes_between_members_as_percent_of_their_mean_size": 40.6}}}]}